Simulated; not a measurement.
{"material": "Pm-3m TbZn(110) on P2₁/c La₂SiO₅(100)", "family": "metals on semiconductors and insulators", "design": {"substrate": "La2SiO5", "film": "TbZn", "fit": 1}, "method": "One abrupt interface between two stoichiometric slabs in vacuum, at 0 K, with the film strained to the substrate. The bulk runs that line the slabs up are on that build too, but HSE06's edges are from an earlier one, and keep the places that they have there against the middle of r²SCAN+rVV10's gap. Indices are on the axes of each space group's standard setting. Each crystal was relaxed beforehand in r²SCAN+rVV10 in VASP. The learned potential PET-MAD ranked its faces and endings, and with D3 chose the arrangement, and but for magnetic metals and some other magnets set the film's thinning and inner displacements and each slab's far face, which DFT holds as they are. On earlier builds of our DFT code (PAW, 480 eV, dipole correction), r²SCAN+rVV10 first relaxed up to 6 Å on each side of the interface, and the same atoms of each slab alone, for up to three pairs of endings. The values are those of the pair with the highest work of separation less the cost of its two cuts, which is the potential's less what the bare slabs gain in DFT. Band edges are those of the unstrained bulk crystals in HSE06, plus any spin–orbit shift, lined up by the atoms' potentials in each slab's middle, and followed to the interface along any field there. The spin–orbit shifts of La₂SiO₅ are from r²SCAN in VASP.", "check_against_measurements": {"summary": "The barriers were compared with published measurements on 249 pairs, whatever face was measured and with a pair's two barriers related by its measured gap, and were 0.45 eV off for electrons and 0.53 for holes (root mean square), with the largest misses on wide gaps. Their differences between two substrates under one metal beat predicting none, though for electrons only narrowly without the gaps of over 5 eV, but those between two metals on one substrate didn't: they were 0.44 eV off against 0.38, though 70% of those measured at 0.2 eV or more had the right sign. The works were compared with those of 62 pairs, mostly from liquid drops on ceramics or glass and then raised by 28% (the median by which the solid metals' calculated surface energies exceed their liquids' measured surface tensions), and were 0.76 J/m² too high on average, most of all on nitrides, SiC and diamond, and their differences were worse than predicting none (1.04 against 0.54 J/m²). The dipole is unchecked. Where two metals' barriers were calculated to differ by 0.65 eV or more, the measured difference was typically a third of that, so a ranking of metals is the calculation's, and may not hold in real contacts. The 25 electron barriers that were calculated at 0.6 eV or less, with 1.5 eV or more for holes, were 0.5 eV too low on average. About a fifth of the library was added after this comparison: most of its magnets, ordered alloys and semimetals, every crystal of over 24 atoms, and those with Pr, Nd or a noble gas. Eleven electron barriers with those metals, seven of them Cr's, were then 0.77 eV off, or 0.43 without Cr on BN, which was 2.2 eV too low. Three more were stopped unfinished.", "properties": {"electron barrier": {"bar": "missed, with an error in a change of substrate of 0.63 eV, against a bar of 0.40 and 1.31 for predicting no change", "least_change_taken_as_resolved": "0.65 eV"}, "hole barrier": {"bar": "missed, with an error in a change of substrate of 0.80 eV, against a bar of 0.40 and 1.71 for predicting no change", "least_change_taken_as_resolved": "0.8 eV"}}, "failed": {"a barrier's change between two metals on one substrate": "an error of 0.44 eV, against a bar of 0.40 and 0.38 for predicting no change", "work of separation": "an error in a change of 1.04 J/m², against a bar of 0.45 and 0.54 for predicting no change"}}, "known_limit": "Against measurements of liquid metals on crystals with a gap, this method's works of separation did worse than predicting no change. They are those of ideal, clean faces, and can be many times the measured ones, above all on diamond, SiC and nitrides.", "warnings": ["Only those faces of La₂SiO₅ that have small cells were tried, so it may have one of lower energy.", "Nothing tests how far the two crystals would react in time, or whether this interface could be grown. Other faces, endings or oxygen contents can give very different values."], "caution": "Some of these results are doubtful; see the notes after them.", "substrate": {"formula": "La2SiO5", "space_group": "P2_1/c", "lattice_lengths_A": [9.279, 7.502, 7.012], "face": "(100)", "cells_in_the_ending": 1, "outer_planes_before_relaxing": "La₂O₂, O₂ at 0.4 Å, Si₂O₂ at 1.0 Å, O₄ at 2.6 Å", "on_the_relaxed_bare_face": "each element's outermost atom lies at a depth of 0.0 Å for O, 0.1 Å for La and 0.6 Å for Si", "hse06_gap_eV": 6.24, "r2scan_rvv10_gap_without_spin_orbit_coupling_eV": 5.08, "spin_orbit_coupling_included": true, "bare_ionisation_energy_eV": 6.01, "bare_electron_affinity_eV": -0.23}, "film": {"formula": "TbZn", "space_group": "Pm-3m", "lattice_lengths_A": [3.546, 3.546, 3.546], "face": "(110)", "cells_in_the_ending": 1, "outer_planes_before_relaxing": "TbZn, TbZn at 2.5 Å", "on_the_relaxed_bare_face": "each element's outermost atom lies at a depth of 0.0 Å for Tb and 0.0 Å for Zn", "note": "The lattice lengths are the unstrained crystal's, and the bare levels the strained film's.", "bare_work_function_eV": 3.71}, "fit": "6 cells of TbZn(110) on 2 of La₂SiO₅(100), with [001] along [001], in 105.2 Å² and 252 atoms; the film is strained by −0.3% and −1.1% in the plane and +0.6% along its normal", "values": {"electron_barrier_eV": 1.47, "hole_barrier_eV": 4.77, "work_of_separation_J_per_m2": 1.26, "shortest_distance_across_A": 2.31, "interface_dipole_eV": 2.47}, "standard_errors": {}, "definitions": {"electron_barrier_eV": "The substrate's conduction edge less the Fermi level.", "hole_barrier_eV": "The Fermi level less the substrate's valence edge.", "work_of_separation_J_per_m2": "The energy to part the interface into two relaxed slabs, with the film still strained.", "shortest_distance_across_A": "The shortest distance between an atom of the substrate and one of the film.", "interface_dipole_eV": "How far joining raises the film's levels against the substrate's, from where a common vacuum level puts them."}, "search": ["the learned potential PET-MAD, with D3's dispersion, relaxed 32 placings, and has a work of separation of 1.37 J/m² for this one", "La₂SiO₅ ends, before relaxing and in one cell of its face, in La₂O₂, O₂ at 0.4 Å, Si₂O₂ at 1.0 Å, O₄ at 2.6 Å", "TbZn ends, before relaxing and in one cell of its face, in TbZn, TbZn at 2.5 Å", "the potential has no spin, and was given Y in place of Tb"], "other_endings": [], "bonding": "shortest distance across 2.31 Å (Tb–O, the film's atom first); contacts within 1.17 times their covalent radii and 0.7 Å of both atoms' shortest: Tb–O 11.4 per nm² at 2.31–2.99 Å, Zn–La 6.7 per nm² at 3.09–3.66 Å, Tb–Si 1.9 per nm² at 3.12–3.15 Å", "structure": {"cell_A": [[7.012, 0.0, 0.0], [0.0, 15.003, 0.0], [0.0, 0.0, 50.4]], "symbols": "O O La La O O Si Si O O O O O O La La La La O O O O O O Si Si O O La La O O O O La La O O Si Si O O O O O O La La La La O O O O O O Si Si O O La La O O O O La La O O Si Si O O O O O O La La La La O O O O O O Si Si O O La La O O O O La La O O Si Si O O O O O O La La La La O O O O O O Si Si O O La La O O O O La La O O Si Si O O O O O O La La La La O O O O O O Si Si O O La La O O O O La La O O Si Si O O O O O O La La La La O O O O O O Si Si O O La La O O Tb Zn Tb Zn Tb Zn Tb Zn Tb Zn Tb Zn Tb Zn Tb Zn Tb Zn Tb Zn Tb Zn Tb Zn Tb Zn Tb Zn Tb Zn Tb Zn Tb Zn Tb Zn Tb Zn Tb Zn Tb Zn Tb Zn Tb Zn Tb Zn Tb Zn Tb Zn Tb Zn Tb Zn Tb Zn Tb Zn", "substrate_atoms": 192, "positions_from_the_learned_potential_A": [[3.19, 2.06, 6.78], [6.69, 1.68, 6.79], [3.08, 4.42, 6.76], [6.58, 6.83, 6.76], [5.38, 4.18, 6.74], [1.88, 7.06, 6.74], [3.0, 0.57, 7.37], [6.5, 3.17, 7.38], [0.81, 4.18, 7.41], [4.32, 7.07, 7.41], [2.75, 0.82, 9.02], [6.26, 2.93, 9.02], [3.13, 4.63, 9.01], [6.64, 6.61, 9.01], [0.79, 4.69, 9.9], [4.3, 6.56, 9.9], [4.02, 2.74, 10.14], [0.52, 1.01, 10.14], [1.76, 2.82, 11.03], [5.26, 0.93, 11.03], [2.02, 6.49, 11.09], [5.53, 4.76, 11.1], [4.12, 3.22, 12.61], [0.61, 0.53, 12.61], [1.83, 6.92, 12.66], [5.33, 4.34, 12.66], [6.6, 3.47, 13.24], [3.09, 0.28, 13.24], [1.92, 2.6, 13.45], [5.43, 1.15, 13.45], [1.59, 5.65, 13.61], [5.09, 5.61, 13.61], [0.29, 1.86, 15.24], [3.79, 1.89, 15.24], [6.96, 4.91, 15.4], [3.46, 6.35, 15.4], [2.29, 4.03, 15.62], [5.79, 7.22, 15.62], [0.05, 0.58, 16.2], [3.55, 3.17, 16.2], [4.77, 4.28, 16.25], [1.26, 6.97, 16.25], [6.86, 0.99, 17.78], [3.36, 2.76, 17.78], [0.12, 4.7, 17.83], [3.62, 6.55, 17.83], [4.86, 4.69, 18.72], [1.36, 6.57, 18.72], [1.06, 2.82, 18.93], [4.57, 0.94, 18.93], [5.81, 2.8, 19.82], [2.3, 0.95, 19.82], [6.07, 6.51, 19.88], [2.57, 4.74, 19.88], [1.16, 3.22, 21.4], [4.66, 0.53, 21.4], [5.88, 6.92, 21.45], [2.37, 4.34, 21.45], [3.64, 3.47, 22.03], [0.13, 0.28, 22.03], [5.97, 2.6, 22.25], [2.47, 1.15, 22.25], [5.64, 5.65, 22.41], [2.13, 5.61, 22.41], [4.34, 1.86, 24.04], [0.83, 1.89, 24.04], [4.0, 4.91, 24.2], [0.5, 6.35, 24.2], [6.34, 4.03, 24.42], [2.83, 7.22, 24.42], [4.1, 0.58, 24.99], [0.59, 3.17, 24.99], [1.8, 4.28, 25.04], [5.31, 6.97, 25.04], [3.92, 1.0, 26.59], [0.42, 2.76, 26.59], [4.2, 4.67, 26.69], [0.64, 6.54, 26.64], [1.91, 4.67, 27.43], [5.45, 6.48, 27.52], [5.15, 2.82, 27.89], [1.66, 0.95, 27.89], [2.8, 2.85, 28.73], [6.3, 0.93, 28.72], [3.12, 6.26, 29.06], [6.9, 4.75, 28.85], [5.07, 3.72, 30.22], [1.55, 0.04, 30.21], [2.81, 7.09, 30.42], [6.47, 4.52, 30.43], [0.5, 3.54, 31.24], [3.99, 0.08, 31.34], [2.88, 3.83, 30.91], [6.37, 0.06, 30.93], [2.37, 6.11, 31.65], [6.41, 6.0, 31.15], [3.19, 9.56, 6.78], [6.69, 9.19, 6.79], [3.08, 11.92, 6.76], [6.58, 14.33, 6.76], [5.38, 11.69, 6.74], [1.88, 14.56, 6.74], [3.0, 8.07, 7.37], [6.5, 10.67, 7.38], [0.81, 11.68, 7.41], [4.32, 14.57, 7.41], [2.75, 8.32, 9.02], [6.26, 10.43, 9.02], [3.13, 12.14, 9.01], [6.64, 14.11, 9.01], [0.79, 12.2, 9.9], [4.3, 14.06, 9.9], [4.02, 10.24, 10.14], [0.52, 8.51, 10.14], [1.76, 10.32, 11.03], [5.26, 8.43, 11.03], [2.02, 13.99, 11.09], [5.53, 12.26, 11.1], [4.12, 10.72, 12.61], [0.61, 8.03, 12.61], [1.83, 14.42, 12.66], [5.33, 11.84, 12.66], [6.6, 10.97, 13.24], [3.09, 7.78, 13.24], [1.92, 10.1, 13.45], [5.43, 8.66, 13.45], [1.59, 13.15, 13.61], [5.09, 13.11, 13.61], [0.29, 9.36, 15.24], [3.79, 9.4, 15.24], [6.96, 12.41, 15.4], [3.46, 13.85, 15.4], [2.29, 11.53, 15.62], [5.79, 14.72, 15.62], [0.05, 8.09, 16.2], [3.55, 10.67, 16.2], [4.77, 11.78, 16.25], [1.26, 14.47, 16.25], [6.86, 8.5, 17.78], [3.36, 10.26, 17.78], [0.12, 12.2, 17.83], [3.62, 14.05, 17.83], [4.86, 12.19, 18.72], [1.36, 14.07, 18.72], [1.06, 10.32, 18.93], [4.57, 8.44, 18.93], [5.81, 10.3, 19.82], [2.3, 8.45, 19.82], [6.07, 14.01, 19.88], [2.57, 12.25, 19.88], [1.16, 10.72, 21.4], [4.66, 8.03, 21.4], [5.88, 14.42, 21.45], [2.37, 11.84, 21.45], [3.64, 10.97, 22.03], [0.13, 7.78, 22.03], [5.97, 10.1, 22.25], [2.47, 8.66, 22.25], [5.64, 13.15, 22.41], [2.13, 13.11, 22.41], [4.34, 9.36, 24.04], [0.83, 9.4, 24.04], [4.0, 12.41, 24.2], [0.5, 13.85, 24.2], [6.34, 11.53, 24.42], [2.83, 14.72, 24.42], [4.1, 8.09, 24.99], [0.59, 10.67, 24.99], [1.8, 11.78, 25.04], [5.31, 14.47, 25.04], [3.89, 8.43, 26.59], [0.38, 10.3, 26.58], [4.16, 12.22, 26.63], [0.71, 14.1, 26.68], [1.94, 12.28, 27.51], [5.43, 14.08, 27.43], [5.08, 10.3, 27.6], [1.57, 8.47, 27.62], [2.8, 10.33, 28.47], [6.3, 8.42, 28.53], [3.4, 14.03, 28.85], [6.66, 12.36, 28.89], [5.17, 10.57, 30.04], [1.67, 8.2, 30.08], [2.94, 14.22, 30.42], [6.34, 11.68, 30.32], [0.54, 10.82, 30.99], [4.06, 7.94, 31.02], [2.9, 10.26, 30.86], [6.4, 8.53, 30.89], [2.82, 12.72, 31.09], [5.93, 12.77, 31.47], [0.37, 11.67, 43.66], [2.12, 9.17, 43.59], [0.38, 9.17, 41.13], [2.13, 11.67, 41.19], [0.37, 11.67, 38.63], [2.13, 9.17, 38.63], [0.3, 9.11, 35.85], [2.23, 11.62, 35.73], [0.36, 11.82, 33.26], [2.37, 9.61, 33.82], [0.37, 6.67, 43.66], [2.12, 4.17, 43.59], [0.38, 4.17, 41.13], [2.13, 6.67, 41.19], [0.37, 6.67, 38.63], [2.13, 4.17, 38.63], [0.36, 4.23, 36.17], [2.17, 6.64, 35.89], [0.47, 6.06, 33.22], [2.54, 4.05, 33.99], [0.37, 1.67, 43.66], [2.12, 14.17, 43.59], [0.38, 14.17, 41.13], [2.13, 1.67, 41.19], [0.37, 1.67, 38.63], [2.13, 14.17, 38.63], [0.38, 14.03, 36.32], [2.0, 1.67, 35.89], [0.35, 2.42, 33.34], [1.62, 14.62, 33.88], [3.88, 11.67, 43.66], [5.63, 9.17, 43.59], [3.88, 9.17, 41.13], [5.64, 11.67, 41.19], [3.88, 11.67, 38.63], [5.63, 9.17, 38.63], [3.86, 9.16, 36.25], [5.51, 11.65, 35.78], [4.03, 12.77, 33.06], [5.07, 9.9, 33.72], [3.88, 6.67, 43.66], [5.63, 4.17, 43.59], [3.88, 4.17, 41.13], [5.64, 6.67, 41.19], [3.88, 6.67, 38.63], [5.63, 4.17, 38.63], [3.91, 4.09, 36.34], [5.59, 6.61, 35.86], [3.87, 7.01, 33.36], [5.12, 4.23, 33.85], [3.88, 1.67, 43.66], [5.63, 14.17, 43.59], [3.88, 14.17, 41.13], [5.64, 1.67, 41.19], [3.88, 1.67, 38.63], [5.63, 14.17, 38.63], [3.85, 14.24, 36.14], [5.74, 1.65, 35.94], [3.86, 1.37, 33.4], [6.09, 14.76, 34.01]], "relaxed_positions_A": [[3.19, 2.06, 6.78], [6.69, 1.68, 6.79], [3.08, 4.42, 6.76], [6.58, 6.83, 6.76], [5.38, 4.18, 6.74], [1.88, 7.06, 6.74], [3.0, 0.57, 7.37], [6.5, 3.17, 7.38], [0.81, 4.18, 7.41], [4.32, 7.07, 7.41], [2.75, 0.82, 9.02], [6.26, 2.93, 9.02], [3.13, 4.63, 9.01], [6.64, 6.61, 9.01], [0.79, 4.69, 9.9], [4.3, 6.56, 9.9], [4.02, 2.74, 10.14], [0.52, 1.01, 10.14], [1.76, 2.82, 11.03], [5.26, 0.93, 11.03], [2.02, 6.49, 11.09], [5.53, 4.76, 11.1], [4.12, 3.22, 12.61], [0.61, 0.53, 12.61], [1.83, 6.92, 12.66], [5.33, 4.34, 12.66], [6.6, 3.47, 13.24], [3.09, 0.28, 13.24], [1.92, 2.6, 13.45], [5.43, 1.15, 13.45], [1.59, 5.65, 13.61], [5.09, 5.61, 13.61], [0.29, 1.86, 15.24], [3.79, 1.89, 15.24], [6.96, 4.91, 15.4], [3.46, 6.35, 15.4], [2.29, 4.03, 15.62], [5.79, 7.22, 15.62], [0.05, 0.58, 16.2], [3.55, 3.17, 16.2], [4.77, 4.28, 16.25], [1.26, 6.97, 16.25], [6.86, 0.99, 17.78], [3.36, 2.76, 17.78], [0.12, 4.7, 17.83], [3.62, 6.55, 17.83], [4.86, 4.69, 18.72], [1.36, 6.57, 18.72], [1.06, 2.82, 18.93], [4.57, 0.94, 18.93], [5.81, 2.8, 19.82], [2.3, 0.95, 19.82], [6.07, 6.51, 19.88], [2.57, 4.74, 19.88], [1.16, 3.22, 21.4], [4.66, 0.53, 21.4], [5.88, 6.92, 21.45], [2.37, 4.34, 21.45], [3.64, 3.47, 22.03], [0.13, 0.28, 22.03], [5.97, 2.6, 22.25], [2.47, 1.15, 22.25], [5.64, 5.65, 22.41], [2.13, 5.61, 22.41], [4.34, 1.86, 24.04], [0.83, 1.89, 24.04], [4.0, 4.91, 24.2], [0.5, 6.35, 24.2], [6.34, 4.03, 24.42], [2.83, 7.22, 24.42], [4.1, 0.58, 24.99], [0.59, 3.17, 24.99], [1.8, 4.28, 25.04], [5.31, 6.97, 25.04], [3.91, 1.01, 26.57], [0.4, 2.75, 26.58], [4.2, 4.68, 26.65], [0.65, 6.55, 26.61], [1.92, 4.69, 27.46], [5.43, 6.5, 27.55], [5.14, 2.83, 27.88], [1.64, 0.95, 27.86], [2.78, 2.84, 28.71], [6.29, 0.95, 28.69], [3.11, 6.42, 28.92], [6.88, 4.76, 28.76], [5.01, 3.83, 30.1], [1.49, -0.06, 30.08], [2.8, 7.07, 30.39], [6.43, 4.59, 30.35], [0.45, 3.7, 31.25], [3.93, 0.14, 31.23], [2.87, 3.65, 31.03], [6.36, 0.13, 30.97], [2.39, 5.99, 31.55], [6.37, 6.08, 31.01], [3.19, 9.56, 6.78], [6.69, 9.19, 6.79], [3.08, 11.92, 6.76], [6.58, 14.33, 6.76], [5.38, 11.69, 6.74], [1.88, 14.56, 6.74], [3.0, 8.07, 7.37], [6.5, 10.67, 7.38], [0.81, 11.68, 7.41], [4.32, 14.57, 7.41], [2.75, 8.32, 9.02], [6.26, 10.43, 9.02], [3.13, 12.14, 9.01], [6.64, 14.11, 9.01], [0.79, 12.2, 9.9], [4.3, 14.06, 9.9], [4.02, 10.24, 10.14], [0.52, 8.51, 10.14], [1.76, 10.32, 11.03], [5.26, 8.43, 11.03], [2.02, 13.99, 11.09], [5.53, 12.26, 11.1], [4.12, 10.72, 12.61], [0.61, 8.03, 12.61], [1.83, 14.42, 12.66], [5.33, 11.84, 12.66], [6.6, 10.97, 13.24], [3.09, 7.78, 13.24], [1.92, 10.1, 13.45], [5.43, 8.66, 13.45], [1.59, 13.15, 13.61], [5.09, 13.11, 13.61], [0.29, 9.36, 15.24], [3.79, 9.4, 15.24], [6.96, 12.41, 15.4], [3.46, 13.85, 15.4], [2.29, 11.53, 15.62], [5.79, 14.72, 15.62], [0.05, 8.09, 16.2], [3.55, 10.67, 16.2], [4.77, 11.78, 16.25], [1.26, 14.47, 16.25], [6.86, 8.5, 17.78], [3.36, 10.26, 17.78], [0.12, 12.2, 17.83], [3.62, 14.05, 17.83], [4.86, 12.19, 18.72], [1.36, 14.07, 18.72], [1.06, 10.32, 18.93], [4.57, 8.44, 18.93], [5.81, 10.3, 19.82], [2.3, 8.45, 19.82], [6.07, 14.01, 19.88], [2.57, 12.25, 19.88], [1.16, 10.72, 21.4], [4.66, 8.03, 21.4], [5.88, 14.42, 21.45], [2.37, 11.84, 21.45], [3.64, 10.97, 22.03], [0.13, 7.78, 22.03], [5.97, 10.1, 22.25], [2.47, 8.66, 22.25], [5.64, 13.15, 22.41], [2.13, 13.11, 22.41], [4.34, 9.36, 24.04], [0.83, 9.4, 24.04], [4.0, 12.41, 24.2], [0.5, 13.85, 24.2], [6.34, 11.53, 24.42], [2.83, 14.72, 24.42], [4.1, 8.09, 24.99], [0.59, 10.67, 24.99], [1.8, 11.78, 25.04], [5.31, 14.47, 25.04], [3.88, 8.44, 26.58], [0.38, 10.29, 26.57], [4.16, 12.22, 26.6], [0.71, 14.1, 26.63], [1.93, 12.27, 27.53], [5.43, 14.08, 27.45], [5.09, 10.3, 27.62], [1.57, 8.45, 27.68], [2.79, 10.33, 28.47], [6.3, 8.42, 28.54], [3.4, 14.03, 28.77], [6.64, 12.32, 28.82], [5.15, 10.59, 30.02], [1.64, 8.19, 30.13], [2.92, 14.21, 30.35], [6.31, 11.7, 30.29], [0.52, 10.85, 30.97], [4.03, 7.92, 31.05], [2.89, 10.25, 30.9], [6.37, 8.55, 30.97], [2.86, 12.72, 31.01], [5.91, 12.81, 31.42], [0.33, 11.62, 43.81], [2.08, 9.12, 43.74], [0.33, 9.12, 41.28], [2.09, 11.63, 41.34], [0.33, 11.63, 38.78], [2.09, 9.13, 38.78], [0.26, 8.92, 35.77], [2.08, 11.52, 35.81], [0.28, 11.79, 33.25], [2.39, 9.72, 33.9], [0.33, 6.62, 43.81], [2.08, 4.12, 43.74], [0.33, 4.12, 41.28], [2.09, 6.63, 41.34], [0.33, 6.63, 38.78], [2.09, 4.13, 38.78], [0.28, 4.24, 36.27], [2.24, 6.51, 35.91], [0.42, 5.81, 33.08], [2.41, 3.96, 34.14], [0.33, 1.62, 43.81], [2.08, 14.12, 43.74], [0.33, 14.13, 41.28], [2.09, 1.63, 41.34], [0.33, 1.63, 38.78], [2.09, 14.13, 38.78], [0.36, 13.99, 36.41], [1.91, 1.64, 35.95], [0.24, 2.31, 33.47], [1.53, 14.56, 33.86], [3.84, 11.62, 43.81], [5.59, 9.12, 43.74], [3.84, 9.12, 41.28], [5.6, 11.63, 41.34], [3.84, 11.63, 38.78], [5.59, 9.13, 38.78], [3.82, 9.14, 36.36], [5.54, 11.58, 35.82], [3.97, 12.76, 33.03], [5.02, 9.9, 33.76], [3.84, 6.62, 43.81], [5.59, 4.12, 43.74], [3.84, 4.12, 41.28], [5.6, 6.63, 41.34], [3.84, 6.63, 38.78], [5.59, 4.13, 38.78], [3.87, 3.96, 36.47], [5.37, 6.52, 35.88], [3.77, 7.0, 33.39], [5.01, 4.14, 33.86], [3.84, 1.62, 43.81], [5.59, 14.12, 43.74], [3.84, 14.13, 41.28], [5.6, 1.63, 41.34], [3.84, 1.63, 38.78], [5.59, 14.13, 38.78], [3.78, 14.14, 36.23], [5.72, 1.56, 36.03], [3.77, 1.29, 33.45], [5.97, 14.64, 34.12]], "largest_force_eV_per_A": 0.057}, "notes_on_the_results": {"warnings": ["The joined cell has rearranged, moving an atom of Tb in TbZn by 1.3 Å, and another search could end elsewhere.", "The 4f electrons of Tb are held in the core, as for a trivalent atom. The earlier builds, which ran the first relaxations and any first HSE06 run, had pslibrary's PAW files with an added f projector that was set by agreement with VASP."]}, "run_times": ["structure search with the learned potential PET-MAD and D3 (252 atoms): 693 s on 16 vCPUs (AMD EPYC).", "r²SCAN+rVV10 potentials and edges of a bulk crystal in our DFT code (32 atoms): 19 s on 16 vCPUs (Intel Xeon).", "HSE06 band edges of a bulk crystal in our DFT code (32 atoms): 12 s on 60 vCPUs (AMD EPYC).", "r²SCAN+rVV10 relaxation of a slab in our DFT code, 2 runs (252 atoms): 4,223 to 12,931 s each on 16 vCPUs (AMD EPYC).", "r²SCAN+rVV10 single point of a slab in our DFT code (252 atoms): 5,398 s on 60 vCPUs (AMD EPYC).", "r²SCAN+rVV10 relaxation of a slab in our DFT code, 2 runs (60 to 192 atoms): 113 to 305 s each on 16 vCPUs (AMD EPYC).", "r²SCAN+rVV10 single point of a slab in our DFT code, 2 runs (60 to 192 atoms): 88 to 265 s each on 16 vCPUs (AMD EPYC).", "r²SCAN+rVV10 single point of a slab in our DFT code, 3 runs (192 to 252 atoms): 182 to 1,409 s each on 32 vCPUs (AMD EPYC, Intel Xeon).", "r²SCAN+rVV10 single point of a slab in our DFT code (60 atoms): 80 s on 16 vCPUs (Intel Xeon).", "potentials and band edges of a bulk crystal in our DFT code, in r²SCAN+rVV10 (32 atoms): 41 s on 16 vCPUs (Intel Xeon).", "r²SCAN+rVV10 relaxation of a slab in our DFT code (252 atoms): 806 s on 32 vCPUs (Intel Xeon).", "HSE06 band edges of La₂SiO₅, at listed points and over the zone, in our DFT code (32 atoms): 32 s on 16 vCPUs (AMD EPYC)."]}